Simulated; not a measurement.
{"formula": "Y3Rh9Si2Sb3", "space_group": "P-62m", "property": "orbital make-up of the electronic states", "method": {"name": "r²SCAN, with Löwdin's projections of the states", "program": "our DFT code", "known_error": "In our tests on 61 crystals, our DFT code and VASP agreed within 0.05 eV on a centre and 1 point on a share nine times in ten, but another choice of orbitals often changes a share by 10 to 60% of itself, and typically moves a centre by 0.1 eV, or by 0.3 for an early metal's d and 0.7 for a metal's p."}, "notes": ["Our DFT code projects the states on free atoms' orbitals, made orthogonal by Löwdin's method, and our own script averages over energy, so counts and shares are approximate.", "A shell's centre is the mean energy of the middle 80% of its filled states, over all its element's atoms, and its marks are the means around their 10% and 90% points. Its count includes its share of the bonds, so a formally empty shell has one too.", "Energies are from the Fermi level, and states are counted down to −12 eV, or −17 for Y 4d, Si 3p, Sb 5s and Sb 5p. A shell may have gaps between its marks, so its centre is a mean and needn't be a level. Weight in a distant band can pull a mark far out, and the centre too.", "Densities of states are of both spins, and are converged to about 5%, except beside narrow peaks and in dips. Those at the Fermi level are averaged over about 0.1 eV, so beside a steep edge they take in its tail.", "The rest of the states lies in shells that aren't named, such as most elements' outer s, or in no orbital, as between the atoms. Most metals' empty p shells aren't projected on, so their neighbours' counts and shares take in part of that weight.", "The d shell of Y is wide enough to take in part of the neighbours' states, so its weight in the filled states and at the Fermi level can be too high.", "These states are calculated without spin–orbit coupling, which would split Sb 5p."], "structure": {"cell": {"a": 9.663, "c": 3.572}, "sites": [["Y", "3f", 0.4002, 0, 0], ["Rh", "3g", 0.165, 0, 0.5], ["Rh", "6k", 0.1856, 0.7027, 0.5], ["Si", "2c", "1/3", "2/3", 0], ["Sb", "3f", 0.7607, 0, 0]], "relaxed_in": "r²SCAN", "starting_structure": "a guess, made by putting other elements into another crystal's structure, and relaxing or resizing it with learned potentials"}, "values": {"filled_shells": {"Y 4d": {"electrons_per_atom": 2.0, "centre_eV": -3.14, "lower_mark_eV": -7.1, "upper_mark_eV": -0.8}, "Rh 4d": {"electrons_per_atom": 8.4, "centre_eV": -2.99, "lower_mark_eV": -5.2, "upper_mark_eV": -1.4}, "Si 3p": {"electrons_per_atom": 2.7, "centre_eV": -4.58, "lower_mark_eV": -6.3, "upper_mark_eV": -1.7}, "Sb 5s": {"electrons_per_atom": 1.5, "centre_eV": -10.68, "lower_mark_eV": -11.8, "upper_mark_eV": -5.1}, "Sb 5p": {"electrons_per_atom": 3.2, "centre_eV": -4.62, "lower_mark_eV": -6.4, "upper_mark_eV": -1.5}}, "states_at_the_fermi_level_per_eV_per_atom": 0.43, "mean_states_per_eV_per_atom_in_ranges_from_the_fermi_level": {"−1.5 to 0 eV": 0.5, "−0.3 to 0 eV": 0.36, "0 to 0.3 eV": 0.6, "0 to 1.5 eV": 0.6}, "shares_at_the_fermi_level_percent": {"Rh 4d": 48, "Y 4d": 14, "Sb 5p": 10, "Si 3p": 4, "Sb 5s": 3, "the rest": 21}, "states_at_the_fermi_level_per_eV_per_atom_of_its_element": {"Y 4d": 0.34, "Rh 4d": 0.39, "Si 3p": 0.14, "Sb 5s": 0.081, "Sb 5p": 0.25}}, "ground_state": {"method": "r²SCAN", "program": "our DFT code", "energy_above_hull_meV_per_atom": 8, "magnetic_order": "none"}, "notes_on_the_results": {"notes": ["Within 1.5 eV of the Fermi level the density of states, per eV and atom and averaged over about 0.1 eV, is highest (1.29) at −1.40 eV. Within 1.5 eV of the Fermi level it is lowest (0.25) at −0.50 eV."]}, "run_times": {"this_property": ["Our DFT code, r²SCAN single point with density of states (17 atoms, 250 k-points, 1,152-point k-mesh for the density of states): 63 s on 16 vCPUs (AMD EPYC)."]}}